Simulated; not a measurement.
{"formula": "Ta2CTe2", "space_group": "R-3m", "property": "Bader charges", "method": {"name": "r²SCAN+rVV10, with Bader's analysis of the density", "program": "our DFT code", "known_error": "In our tests on over 100 crystals, our DFT code's and VASP's mean charges of an element differed by 0.01 e in the median, and by about 0.3 e at most, in perchlorates, where our DFT code's match a calculation with all the electrons."}, "notes": ["A Bader charge is not an oxidation state: in a salt it's usually smaller, and in an alloy it also counts how the atoms share the space.", "Our own script averages the atoms' charges, and gives any maximum of the density on a bond between two like atoms of a non-metal or metalloid to those atoms.", "Electrons between the atoms, as in an electride, count as an atom's unless the density has a maximum there.", "The values leave out spin–orbit coupling."], "structure": {"cell": {"a": 3.42, "c": 29.803}, "sites": [["Ta", "6c", 0, 0, 0.3701], ["C", "3a", 0, 0, 0], ["Te", "6c", 0, 0, 0.2292]], "relaxed_in": "r²SCAN+rVV10", "starting_structure": "a guess, made by putting other elements into another crystal's structure, and relaxing or resizing it with learned potentials"}, "values": {"mean_charges_e": {"Ta": 1.57, "C": -2.01, "Te": -0.57}, "mean_basin_volumes_Å3": {"Ta": 12.9, "C": 12.5, "Te": 31.2}}, "ground_state": {"method": "r²SCAN+rVV10", "program": "our DFT code", "energy_above_hull_meV_per_atom": 9, "magnetic_order": "none"}, "notes_on_the_results": {"notes": ["The remaining notes are on the crystal's structure and ground state.", "The crystal lies 9 meV per atom above another structure of this formula, one built by analogy with a form of Ta₂CS₂, in space group P-3m1."]}, "run_times": {"this_property": ["Our DFT code, r²SCAN+rVV10 single point with Bader charges (5 atoms, 1,024 k-points): 25 s on 4 vCPUs (Intel Xeon)."]}}